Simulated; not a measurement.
{"material": "Aea2 Si₂CN₄(100) on Fm-3m Rb₂TeCl₆(100)", "family": "junctions of semiconductors and insulators", "design": {"substrate": "Rb2TeCl6", "film": "Si2CN4", "fit": 1}, "method": "One abrupt interface between two stoichiometric slabs in vacuum, at 0 K, with the film strained to the substrate. Indices are on the axes of each space group's standard setting. Each crystal was relaxed beforehand in r²SCAN+rVV10 in VASP. The learned potential PET-MAD ranked its faces and endings, and with D3 chose the arrangement, and but for magnetic metals and some other magnets set the film's thinning and inner displacements and each slab's far face, which DFT holds as they are. r²SCAN+rVV10 in our DFT code (PAW, 480 eV, dipole correction) relaxed up to 6 Å on each side of the interface, and the same atoms of each slab alone, for up to three pairs of endings. The values are those of the pair with the highest work of separation less the cost of its two cuts, which is the potential's less what the bare slabs gain in DFT. Band edges are those of the unstrained bulk crystals in HSE06, plus any spin–orbit shift from r²SCAN in VASP, lined up by the atoms' potentials in each slab's middle, and followed to the interface along any field there.", "check_against_measurements": {"summary": "The valence offsets were compared with published measurements on 103 pairs, whatever face was measured, and the conduction offsets on 40, many of them derived from measured gaps. They were 0.91 and 0.93 eV off (root mean square). Half of the valence offsets were within 0.38 eV, but 19 missed by over 1 eV, and the worst by 3.9 eV. Sorted afterwards, those with a face that is said to be made neutral by a partly filled plane, or with a warning of a field, did no better than predicting no change, and those with a gap of over 6 eV were about 1.2 eV off. The work and the dipole are unchecked. About a fifth of the library was added after this comparison: most of its magnets, ordered alloys and semimetals, every crystal of over 24 atoms, and those with Pr, Nd or a noble gas.", "properties": {"valence offset": {"bar": "missed, with a mean error in a change of 0.92 eV, against a bar of 0.35 and 1.76 for predicting no change", "least_change_taken_as_resolved": "0.95 eV"}, "conduction offset": {"bar": "missed, with a mean error in a change of 0.70 eV, against a bar of 0.35 and 1.42 for predicting no change", "least_change_taken_as_resolved": "0.95 eV"}}}, "known_limit": "Our DFT code often warns that a k-mesh, which is shifted off Γ, lacks the crystal's symmetry. For 107 bulk crystals with that warning, the HSE06 gaps were within 0.1 eV of VASP's. Its effect on the slabs is untested.", "warnings": ["Nothing tests how far the two crystals would react in time, or whether this interface could be grown. Other faces, endings or oxygen contents can give very different values."], "caution": "Some of these results are doubtful; see the notes after them.", "substrate": {"formula": "Rb2TeCl6", "space_group": "Fm-3m", "lattice_lengths_A": [10.144, 10.144, 10.144], "face": "(100)", "cells_in_the_ending": 1, "outer_planes_before_relaxing": "RbCl, TeCl₄ at 2.5 Å (the cut goes through a plane of Rb₂Cl₂, and leaves it partly filled, with RbCl)", "on_the_relaxed_bare_face": "each element's outermost atom lies at a depth of 0.0 Å for Cl, 0.6 Å for Rb and 2.6 Å for Te", "hse06_gap_eV": 3.07, "r2scan_rvv10_gap_without_spin_orbit_coupling_eV": 2.66, "spin_orbit_coupling_included": true, "bare_ionisation_energy_eV": 5.71, "bare_electron_affinity_eV": 2.64}, "film": {"formula": "Si2CN4", "space_group": "Aea2", "lattice_lengths_A": [5.447, 13.937, 4.835], "face": "(100)", "cells_in_the_ending": 1, "outer_planes_before_relaxing": "SiN, CN₂ at 0.7 Å, SiN at 1.3 Å, SiN at 2.8 Å", "on_the_relaxed_bare_face": "each element's outermost atom lies at a depth of 0.0 Å for N, 0.6 Å for Si and 0.7 Å for C", "note": "The lattice lengths are the unstrained crystal's, and the bare levels the strained film's.", "hse06_gap_eV": 5.77, "r2scan_rvv10_gap_without_spin_orbit_coupling_eV": 4.9, "spin_orbit_coupling_included": false, "bare_ionisation_energy_eV": 7.78, "bare_electron_affinity_eV": 2.01}, "fit": "3 cells of Si₂CN₄(100) on 2 of Rb₂TeCl₆(100), with [013] along [001], in 102.9 Å² and 219 atoms; the film is strained by +2.9% and −1.1% in the plane and −1.6% along its normal", "values": {"valence_offset_eV": 0.74, "conduction_offset_eV": 3.43, "work_of_separation_J_per_m2": 0.36, "shortest_distance_across_A": 2.12, "interface_dipole_eV": 2.81, "alignment": "staggered (type II), with the lower conduction edge in Rb₂TeCl₆ and the higher valence edge in Si₂CN₄"}, "standard_errors": {}, "definitions": {"valence_offset_eV": "The film's valence edge less the substrate's.", "conduction_offset_eV": "The film's conduction edge less the substrate's.", "work_of_separation_J_per_m2": "The energy to part the interface into two relaxed slabs, with the film still strained.", "shortest_distance_across_A": "The shortest distance between an atom of the substrate and one of the film.", "interface_dipole_eV": "How far joining raises the film's levels against the substrate's, from where a common vacuum level puts them."}, "search": ["the learned potential PET-MAD, with D3's dispersion, relaxed 32 placings, and has a work of separation of 0.39 J/m² for this one", "Rb₂TeCl₆ ends, before relaxing and in one cell of its face, in RbCl, TeCl₄ at 2.5 Å (the cut goes through a plane of Rb₂Cl₂, and leaves it partly filled, with RbCl)", "Si₂CN₄ ends, before relaxing and in one cell of its face, in SiN, CN₂ at 0.7 Å, SiN at 1.3 Å, SiN at 2.8 Å"], "other_endings": [], "bonding": "shortest distance across 2.12 Å (Si–Cl, the film's atom first); contacts within 1.17 times their covalent radii and 0.7 Å of both atoms' shortest: Si–Cl 1.9 per nm² at 2.12–2.22 Å, N–Rb 5.8 per nm² at 2.95–3.34 Å, Si–Rb 1.9 per nm² at 3.57–3.62 Å", "structure": {"cell_A": [[7.173, 7.173, 0.0], [-7.173, 7.173, 0.0], [0.0, 0.0, 53.76]], "symbols": "Cl Rb Te Cl Cl Cl Cl Cl Rb Rb Cl Te Cl Cl Cl Cl Cl Rb Rb Cl Te Cl Cl Cl Cl Cl Rb Rb Cl Te Cl Cl Cl Cl Rb Cl Cl Rb Te Cl Cl Cl Cl Cl Rb Rb Cl Te Cl Cl Cl Cl Cl Rb Rb Cl Te Cl Cl Cl Cl Cl Rb Rb Cl Te Cl Cl Cl Cl Rb Cl N Si N C N Si N N Si N C N Si N N Si N C N Si N N Si N C N Si N N Si N C N Si N N Si N C N Si N N Si N C N Si N N Si N C N Si N N Si N C N Si N N Si N C N Si N N Si N C N Si N N Si N C N Si N N Si N C N Si N N Si N C N Si N N Si N C N Si N N Si N C N Si N N Si N C N Si N N Si N C N Si N N Si N C N Si N N Si N C N Si N N Si N C N Si N", "substrate_atoms": 72, "positions_from_the_learned_potential_A": [[3.58, 3.59, 7.13], [3.58, 7.18, 7.73], [-3.59, 10.76, 9.73], [1.8, 5.4, 9.83], [-1.8, 8.94, 9.83], [-5.38, 8.95, 9.83], [5.37, 5.4, 9.83], [-0.0, 14.34, 12.35], [0.0, 3.58, 12.31], [3.59, 7.17, 12.4], [-3.58, 10.76, 12.27], [-0.0, 7.17, 14.9], [-1.8, 8.97, 14.9], [1.8, 5.38, 14.9], [5.38, 5.38, 14.9], [1.8, 1.8, 14.9], [3.59, 3.59, 17.43], [3.59, 7.17, 17.44], [-0.0, 10.76, 17.44], [-0.0, 7.17, 17.44], [3.59, 3.59, 19.97], [1.79, 5.38, 19.97], [-1.79, 8.96, 19.97], [1.79, 1.79, 19.97], [5.38, 5.38, 19.97], [-0.29, 7.44, 22.84], [-0.06, 3.58, 22.38], [3.57, 7.25, 22.42], [-3.47, 10.66, 22.53], [7.08, 7.2, 25.0], [-1.72, 8.91, 25.49], [1.73, 5.43, 24.43], [5.29, 5.44, 24.93], [1.76, 1.77, 24.83], [0.52, 3.73, 27.2], [2.49, 6.64, 27.51], [-3.59, 3.59, 7.13], [-3.59, 7.18, 7.73], [-3.59, 3.59, 9.73], [-5.37, 5.4, 9.83], [5.37, 8.94, 9.83], [1.8, 8.95, 9.83], [-1.8, 5.4, 9.83], [-0.0, 7.17, 12.35], [0.0, 10.75, 12.31], [-3.59, 7.17, 12.4], [3.59, 10.76, 12.27], [0.0, 0.0, 14.9], [5.38, 8.97, 14.9], [1.8, 12.55, 14.9], [-1.8, 5.38, 14.9], [1.8, 8.97, 14.9], [-3.59, 3.59, 17.43], [-3.59, 7.17, 17.44], [-0.0, 3.59, 17.44], [0.0, 0.0, 17.44], [-3.59, 3.59, 19.97], [-5.38, 5.38, 19.97], [5.38, 8.96, 19.97], [1.79, 8.96, 19.97], [-1.79, 5.38, 19.97], [7.07, 7.18, 22.57], [-0.03, 10.82, 22.45], [-3.66, 7.15, 22.59], [-3.58, 3.62, 22.53], [0.09, 7.18, 25.22], [-1.79, 1.87, 24.93], [1.64, 12.52, 24.91], [-1.68, 5.38, 25.07], [1.73, 9.03, 24.92], [-0.21, 11.09, 27.45], [-6.91, 7.35, 27.84], [2.51, 5.14, 46.63], [3.95, 4.7, 46.06], [-2.63, 10.31, 46.03], [-2.78, 9.09, 45.98], [1.95, 7.9, 45.91], [1.81, 6.2, 45.55], [4.92, 5.87, 45.28], [2.52, 6.0, 43.94], [4.19, 6.39, 43.77], [4.42, 8.05, 43.46], [2.02, 2.08, 43.3], [2.06, 3.28, 43.16], [1.8, 4.94, 42.78], [4.91, 5.33, 42.6], [2.52, 5.32, 41.25], [4.19, 4.92, 41.08], [-2.6, 10.45, 40.71], [-2.77, 9.26, 40.58], [1.88, 8.07, 40.43], [1.77, 6.39, 40.1], [4.89, 6.0, 39.92], [2.5, 6.01, 38.57], [4.16, 6.39, 38.4], [4.26, 8.07, 38.05], [2.02, 2.09, 37.88], [2.2, 3.28, 37.75], [1.8, 4.93, 37.42], [4.91, 5.32, 37.25], [2.52, 5.32, 35.89], [4.19, 4.92, 35.72], [-2.6, 10.45, 35.36], [-2.77, 9.26, 35.22], [1.88, 8.07, 35.07], [1.77, 6.39, 34.74], [4.89, 6.0, 34.56], [2.5, 5.99, 33.21], [4.17, 6.39, 33.04], [4.33, 8.07, 32.75], [1.99, 2.09, 32.48], [2.01, 3.29, 32.3], [1.79, 4.98, 31.98], [4.89, 5.37, 31.84], [2.5, 5.46, 30.46], [4.18, 5.11, 30.24], [-2.88, 10.54, 29.93], [-2.81, 9.35, 29.87], [1.74, 8.16, 29.98], [1.58, 6.54, 29.41], [4.99, 5.97, 29.09], [-2.28, 5.14, 46.63], [-0.83, 4.7, 46.06], [-0.24, 3.14, 46.03], [-0.39, 1.92, 45.98], [-2.84, 7.9, 45.91], [-2.97, 6.2, 45.55], [0.14, 5.87, 45.28], [-2.26, 6.0, 43.94], [-0.6, 6.39, 43.77], [-0.36, 8.05, 43.46], [4.41, 9.25, 43.3], [-2.72, 3.28, 43.16], [-2.99, 4.94, 42.78], [0.13, 5.33, 42.6], [-2.26, 5.32, 41.25], [-0.59, 4.92, 41.08], [-0.21, 3.28, 40.71], [-0.38, 2.09, 40.58], [-2.91, 8.07, 40.43], [-3.01, 6.39, 40.1], [0.11, 6.0, 39.92], [-2.28, 6.01, 38.57], [-0.62, 6.39, 38.4], [-0.52, 8.07, 38.05], [4.41, 9.26, 37.88], [-2.58, 3.28, 37.75], [-2.98, 4.93, 37.42], [0.13, 5.32, 37.25], [-2.26, 5.32, 35.89], [-0.59, 4.92, 35.72], [-0.21, 3.28, 35.36], [-0.38, 2.09, 35.22], [-2.91, 8.07, 35.07], [-3.01, 6.39, 34.74], [0.11, 6.0, 34.56], [-2.27, 6.02, 33.23], [-0.61, 6.41, 33.04], [-0.44, 8.09, 32.71], [4.35, 9.26, 32.58], [-2.74, 3.29, 32.42], [-3.0, 4.94, 32.09], [0.13, 5.38, 31.87], [-2.26, 5.42, 30.59], [-0.61, 5.08, 30.31], [-0.5, 3.37, 29.99], [-0.66, 2.19, 30.23], [-2.64, 8.13, 29.79], [-3.2, 6.57, 29.77], [0.06, 5.98, 29.1], [0.11, 12.31, 46.63], [1.56, 11.87, 46.06], [2.15, 10.31, 46.03], [2.0, 9.09, 45.98], [-0.44, 0.73, 45.91], [-0.58, 13.38, 45.55], [-4.65, 5.87, 45.28], [0.13, 13.17, 43.94], [-5.38, 6.39, 43.77], [-5.14, 8.05, 43.46], [-0.37, 9.25, 43.3], [-0.33, 10.45, 43.16], [-0.59, 12.11, 42.78], [-4.65, 5.33, 42.6], [0.13, 12.49, 41.25], [1.8, 12.09, 41.08], [2.18, 10.45, 40.71], [2.01, 9.26, 40.58], [-0.52, 0.9, 40.43], [-0.62, 13.56, 40.1], [-4.67, 6.0, 39.92], [0.11, 13.18, 38.57], [-5.4, 6.39, 38.4], [-5.3, 8.07, 38.05], [-0.37, 9.26, 37.88], [-0.19, 10.46, 37.75], [-0.59, 12.1, 37.42], [-4.65, 5.32, 37.25], [0.13, 12.49, 35.89], [1.8, 12.09, 35.72], [2.18, 10.45, 35.36], [2.01, 9.26, 35.22], [-0.52, 0.9, 35.07], [-0.62, 13.56, 34.74], [-4.67, 6.0, 34.56], [0.11, 13.19, 33.21], [-5.4, 6.4, 33.04], [-5.15, 8.06, 32.65], [-0.44, 9.28, 32.51], [-0.39, 10.48, 32.31], [-0.61, 12.16, 32.0], [-4.66, 5.34, 31.89], [0.15, 12.66, 30.5], [1.81, 12.25, 30.29], [1.87, 10.58, 29.87], [1.81, 9.37, 29.94], [-0.76, 1.0, 30.44], [6.36, 6.65, 29.63], [-4.61, 6.07, 29.17]], "relaxed_positions_A": [[3.58, 3.59, 7.13], [3.58, 7.18, 7.73], [-3.59, 10.76, 9.73], [1.8, 5.4, 9.83], [-1.8, 8.94, 9.83], [-5.38, 8.95, 9.83], [5.37, 5.4, 9.83], [-0.0, 14.34, 12.35], [0.0, 3.58, 12.31], [3.59, 7.17, 12.4], [-3.58, 10.76, 12.27], [0.0, 7.17, 14.9], [-1.8, 8.97, 14.9], [1.8, 5.38, 14.9], [5.38, 5.38, 14.9], [1.8, 1.8, 14.9], [3.59, 3.59, 17.43], [3.59, 7.17, 17.44], [0.0, 10.76, 17.44], [0.0, 7.17, 17.44], [3.59, 3.59, 19.97], [1.79, 5.38, 19.97], [-1.79, 8.96, 19.97], [1.79, 1.79, 19.97], [5.38, 5.38, 19.97], [-0.29, 7.34, 22.87], [-0.08, 3.55, 22.45], [3.58, 7.24, 22.5], [-3.5, 10.68, 22.5], [7.09, 7.16, 25.0], [-1.71, 8.87, 25.48], [1.73, 5.37, 24.49], [5.3, 5.4, 24.96], [1.76, 1.75, 24.82], [0.6, 3.68, 27.25], [2.5, 6.66, 27.46], [-3.59, 3.59, 7.13], [-3.59, 7.18, 7.73], [-3.59, 3.59, 9.73], [-5.37, 5.4, 9.83], [5.37, 8.94, 9.83], [1.8, 8.95, 9.83], [-1.8, 5.4, 9.83], [-0.0, 7.17, 12.35], [0.0, 10.75, 12.31], [-3.59, 7.17, 12.4], [3.59, 10.76, 12.27], [0.0, 0.0, 14.9], [5.38, 8.97, 14.9], [1.8, 12.55, 14.9], [-1.8, 5.38, 14.9], [1.8, 8.97, 14.9], [-3.59, 3.59, 17.43], [-3.59, 7.17, 17.44], [0.0, 3.59, 17.44], [0.0, 0.0, 17.44], [-3.59, 3.59, 19.97], [-5.38, 5.38, 19.97], [5.38, 8.96, 19.97], [1.79, 8.96, 19.97], [-1.79, 5.38, 19.97], [7.08, 7.13, 22.56], [-0.04, 10.77, 22.55], [-3.64, 7.12, 22.65], [-3.58, 3.62, 22.51], [0.1, 7.14, 25.26], [-1.78, 1.83, 24.91], [1.66, 12.49, 24.93], [-1.68, 5.37, 25.18], [1.74, 8.98, 24.88], [-0.39, 11.01, 27.67], [-6.92, 7.34, 27.78], [2.51, 5.16, 46.6], [3.95, 4.72, 46.03], [-2.63, 10.34, 46.0], [-2.78, 9.12, 45.95], [1.95, 7.93, 45.88], [1.81, 6.23, 45.52], [4.92, 5.9, 45.25], [2.52, 6.02, 43.91], [4.19, 6.41, 43.74], [4.42, 8.08, 43.43], [2.02, 2.1, 43.27], [2.06, 3.31, 43.12], [1.8, 4.97, 42.75], [4.91, 5.36, 42.57], [2.52, 5.35, 41.22], [4.19, 4.95, 41.05], [-2.6, 10.48, 40.68], [-2.77, 9.29, 40.55], [1.88, 8.1, 40.4], [1.77, 6.41, 40.06], [4.89, 6.02, 39.89], [2.5, 6.04, 38.54], [4.16, 6.42, 38.37], [4.26, 8.1, 38.02], [2.02, 2.11, 37.85], [2.2, 3.31, 37.72], [1.8, 4.95, 37.39], [4.91, 5.35, 37.22], [2.52, 5.35, 35.86], [4.19, 4.95, 35.69], [-2.6, 10.48, 35.32], [-2.77, 9.29, 35.19], [1.88, 8.1, 35.04], [1.77, 6.41, 34.7], [4.89, 6.02, 34.53], [2.5, 6.02, 33.18], [4.16, 6.41, 33.01], [4.34, 8.09, 32.71], [2.0, 2.13, 32.45], [2.02, 3.33, 32.27], [1.79, 5.02, 31.95], [4.89, 5.4, 31.81], [2.5, 5.47, 30.42], [4.18, 5.12, 30.22], [-2.84, 10.56, 29.89], [-2.8, 9.37, 29.79], [1.73, 8.16, 29.95], [1.58, 6.55, 29.37], [4.99, 5.96, 29.04], [-2.28, 5.16, 46.6], [-0.83, 4.72, 46.03], [-0.24, 3.16, 46.0], [-0.39, 1.95, 45.95], [-2.84, 7.93, 45.88], [-2.97, 6.23, 45.52], [0.14, 5.9, 45.25], [-2.26, 6.02, 43.91], [-0.59, 6.41, 43.74], [-0.36, 8.08, 43.43], [4.41, 9.28, 43.27], [-2.72, 3.31, 43.12], [-2.99, 4.97, 42.75], [0.13, 5.36, 42.57], [-2.26, 5.35, 41.22], [-0.59, 4.95, 41.05], [-0.21, 3.31, 40.68], [-0.38, 2.12, 40.55], [-2.91, 8.1, 40.4], [-3.01, 6.41, 40.06], [0.11, 6.02, 39.89], [-2.28, 6.04, 38.54], [-0.62, 6.42, 38.37], [-0.52, 8.1, 38.02], [4.41, 9.28, 37.85], [-2.58, 3.31, 37.72], [-2.98, 4.95, 37.39], [0.13, 5.35, 37.22], [-2.26, 5.35, 35.86], [-0.59, 4.95, 35.69], [-0.21, 3.31, 35.32], [-0.38, 2.12, 35.19], [-2.91, 8.1, 35.04], [-3.01, 6.41, 34.7], [0.11, 6.02, 34.53], [-2.27, 6.04, 33.19], [-0.61, 6.44, 33.01], [-0.43, 8.12, 32.69], [4.36, 9.29, 32.54], [-2.75, 3.31, 32.38], [-3.01, 4.96, 32.05], [0.12, 5.42, 31.83], [-2.27, 5.46, 30.55], [-0.61, 5.12, 30.28], [-0.49, 3.4, 30.0], [-0.65, 2.21, 30.19], [-2.68, 8.15, 29.66], [-3.22, 6.58, 29.7], [0.06, 5.97, 29.03], [0.11, 12.34, 46.6], [1.56, 11.89, 46.03], [2.15, 10.34, 46.0], [2.0, 9.12, 45.95], [-0.44, 0.76, 45.88], [-0.58, 13.4, 45.52], [-4.65, 5.9, 45.25], [0.13, 13.19, 43.91], [-5.38, 6.41, 43.74], [-5.14, 8.08, 43.43], [-0.37, 9.28, 43.27], [-0.33, 10.48, 43.12], [-0.59, 12.14, 42.75], [-4.65, 5.36, 42.57], [0.13, 12.52, 41.22], [1.8, 12.12, 41.05], [2.18, 10.48, 40.68], [2.01, 9.29, 40.55], [-0.51, 0.92, 40.4], [-0.62, 13.59, 40.06], [-4.67, 6.02, 39.89], [0.11, 13.21, 38.54], [-5.4, 6.42, 38.37], [-5.3, 8.1, 38.02], [-0.37, 9.28, 37.85], [-0.19, 10.48, 37.72], [-0.59, 12.13, 37.39], [-4.65, 5.35, 37.22], [0.13, 12.52, 35.86], [1.8, 12.12, 35.69], [2.18, 10.48, 35.32], [2.01, 9.29, 35.19], [-0.51, 0.92, 35.04], [-0.62, 13.59, 34.7], [-4.67, 6.02, 34.53], [0.11, 13.21, 33.18], [-5.4, 6.43, 33.01], [-5.15, 8.1, 32.62], [-0.42, 9.32, 32.49], [-0.37, 10.51, 32.28], [-0.61, 12.19, 31.98], [-4.67, 5.37, 31.85], [0.14, 12.68, 30.47], [1.81, 12.27, 30.26], [1.88, 10.58, 29.87], [1.81, 9.37, 29.92], [-0.77, 1.02, 30.37], [6.35, 6.67, 29.6], [-4.62, 6.06, 29.11]], "largest_force_eV_per_A": 0.074}, "notes_on_the_results": {"warnings": ["Rb₂TeCl₆'s bare levels, and so the dipole, are those of its partly filled plane, and may be far from a real surface's. So may the line-up, where the crystals hardly bond.", "The joined cell has rearranged, moving an atom of Cl in Rb₂TeCl₆ by 2.5 Å, and another search could end elsewhere."]}, "run_times": ["structure search with the learned potential PET-MAD and D3 (219 atoms): 1,004 s on 16 vCPUs (AMD EPYC).", "r²SCAN+rVV10 potentials and edges of a bulk crystal in our DFT code, 2 runs (9 to 14 atoms): 5 s each on 16 vCPUs (AMD EPYC).", "HSE06 band edges of a bulk crystal in our DFT code, 2 runs (9 to 14 atoms): 7 to 16 s each on 16 vCPUs (AMD EPYC).", "r²SCAN+rVV10 relaxation of a slab in our DFT code, 3 runs (72 to 219 atoms): 105 to 452 s each on 16 vCPUs (Intel Xeon).", "r²SCAN+rVV10 single point of a slab in our DFT code, 3 runs (72 to 219 atoms): 29 to 202 s each on 16 vCPUs (Intel Xeon)."]}